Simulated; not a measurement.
{"material": "P6₃/mmc Ti₃AlC₂(0001) on F-43m GaN(111)A", "family": "metals on semiconductors and insulators", "design": {"substrate": "GaN F-43m", "film": "Ti3AlC2", "fit": 1}, "method": "One abrupt interface between two stoichiometric slabs in vacuum, at 0 K, with the film strained to the substrate. Indices are on the axes of each space group's standard setting. Each crystal was relaxed beforehand in r²SCAN+rVV10 in VASP. The learned potential PET-MAD ranked its faces and endings, and with D3 chose the arrangement, and but for magnetic metals and some other magnets set the film's thinning and inner displacements and each slab's far face, which DFT holds as they are. r²SCAN+rVV10 in our DFT code (PAW, 480 eV, dipole correction) relaxed up to 6 Å on each side of the interface, and the same atoms of each slab alone, for up to three pairs of endings. The values are those of the pair with the highest work of separation less the cost of its two cuts, which is the potential's less what the bare slabs gain in DFT. Band edges are those of the unstrained bulk crystals in HSE06, plus any spin–orbit shift from r²SCAN in VASP, lined up by the atoms' potentials in each slab's middle, and followed to the interface along any field there.", "check_against_measurements": {"summary": "The barriers were compared with published measurements on 249 pairs, whatever face was measured and with a pair's two barriers related by its measured gap, and were 0.45 eV off for electrons and 0.53 for holes (root mean square), with the largest misses on wide gaps. Their differences between two substrates under one metal beat predicting none, though for electrons only narrowly without the gaps of over 5 eV, but those between two metals on one substrate didn't: they were 0.44 eV off against 0.38, though 70% of those measured at 0.2 eV or more had the right sign. The works were compared with those of 62 pairs, mostly from liquid drops on ceramics or glass and then raised by 28% (the median by which the solid metals' calculated surface energies exceed their liquids' measured surface tensions), and were 0.76 J/m² too high on average, most of all on nitrides, SiC and diamond, and their differences were worse than predicting none (1.04 against 0.54 J/m²). The dipole is unchecked. Where two metals' barriers were calculated to differ by 0.65 eV or more, the measured difference was typically a third of that, so a ranking of metals is the calculation's, and may not hold in real contacts. The 25 electron barriers that were calculated at 0.6 eV or less, with 1.5 eV or more for holes, were 0.5 eV too low on average. About a fifth of the library was added after this comparison: most of its magnets, ordered alloys and semimetals, every crystal of over 24 atoms, and those with Pr, Nd or a noble gas. Eleven electron barriers with those metals, seven of them Cr's, were then 0.77 eV off, or 0.43 without Cr on BN, which was 2.2 eV too low. Three more were stopped unfinished.", "properties": {"electron barrier": {"bar": "missed, with an error in a change of substrate of 0.63 eV, against a bar of 0.40 and 1.31 for predicting no change", "least_change_taken_as_resolved": "0.65 eV"}, "hole barrier": {"bar": "missed, with an error in a change of substrate of 0.80 eV, against a bar of 0.40 and 1.71 for predicting no change", "least_change_taken_as_resolved": "0.8 eV"}}, "failed": {"a barrier's change between two metals on one substrate": "an error of 0.44 eV, against a bar of 0.40 and 0.38 for predicting no change", "work of separation": "an error in a change of 1.04 J/m², against a bar of 0.45 and 0.54 for predicting no change"}}, "known_limit": "Against measurements of liquid metals on crystals with a gap, this method's works of separation did worse than predicting no change. They are those of ideal, clean faces, and can be many times the measured ones, above all on diamond, SiC and nitrides. Our DFT code often warns that a k-mesh, which is shifted off Γ, lacks the crystal's symmetry. For 107 bulk crystals with that warning, the HSE06 gaps were within 0.1 eV of VASP's. Its effect on the slabs is untested.", "warnings": ["Nothing tests how far the two crystals would react in time, or whether this interface could be grown. Other faces, endings or oxygen contents can give very different values."], "caution": "Some of these results are doubtful; see the notes after them.", "substrate": {"formula": "GaN", "space_group": "F-43m", "lattice_lengths_A": [4.497, 4.497, 4.497], "face": "(111)A", "cells_in_the_ending": 4, "outer_planes_before_relaxing": "N, Ga₄ at 1.9 Å, N₄ at 2.6 Å", "on_the_relaxed_bare_face": "each element's outermost atom lies at a depth of 0.0 Å for N and 1.1 Å for Ga", "hse06_gap_eV": 3.0, "r2scan_rvv10_gap_without_spin_orbit_coupling_eV": 2.14, "spin_orbit_coupling_included": true, "bare_ionisation_energy_eV": 7.6, "bare_electron_affinity_eV": 4.59}, "film": {"formula": "Ti3AlC2", "space_group": "P6_3/mmc", "lattice_lengths_A": [3.067, 3.067, 18.604], "face": "(0001)", "cells_in_the_ending": 1, "outer_planes_before_relaxing": "Ti, C at 1.1 Å, Ti at 2.4 Å", "on_the_relaxed_bare_face": "each element's outermost atom lies at a depth of 0.0 Å for Ti, 0.9 Å for C and 6.8 Å for Al", "note": "The lattice lengths are the unstrained crystal's, and the bare levels the strained film's.", "bare_work_function_eV": 4.59}, "fit": "4 cells of Ti₃AlC₂(0001) on 4 of GaN(111)A, with [2-1-10] along [10-1], in 35.0 Å² and 120 atoms; the film is strained by +3.7% and +3.7% in the plane and −2.0% along its normal", "values": {"electron_barrier_eV": 1.41, "hole_barrier_eV": 1.59, "work_of_separation_J_per_m2": 4.75, "shortest_distance_across_A": 1.97, "interface_dipole_eV": -1.41}, "standard_errors": {}, "definitions": {"electron_barrier_eV": "The substrate's conduction edge less the Fermi level.", "hole_barrier_eV": "The Fermi level less the substrate's valence edge.", "work_of_separation_J_per_m2": "The energy to part the interface into two relaxed slabs, with the film still strained.", "shortest_distance_across_A": "The shortest distance between an atom of the substrate and one of the film.", "interface_dipole_eV": "How far joining raises the film's levels against the substrate's, from where a common vacuum level puts them."}, "search": ["the learned potential PET-MAD, with D3's dispersion, relaxed 64 placings of 4 pairs of endings, and has a work of separation of 4.86 J/m² for this one", "GaN(111)A is made neutral by a partly filled outer plane, and ends, before relaxing and in 4 cells of its face, in N, Ga₄ at 1.9 Å, N₄ at 2.6 Å", "Ti₃AlC₂ ends, before relaxing and in one cell of its face, in Ti, C at 1.1 Å, Ti at 2.4 Å"], "other_endings": ["in the same DFT with GaN ending in Ga₃, N₄ at 0.6 Å, Ga₄ at 2.6 Å, which ranks 1.27 J/m² behind: electron barrier 0.59 eV, hole barrier 2.41 eV, dipole +1.56 eV and work of separation 3.88 J/m², with a bare ionisation energy of 5.44 eV for GaN and Ti–N nearest across (its joined cell's furthest atom, of Ga, moved 0.26 Å; less sure, for a field in a slab and states deep in a bare slab's gap)", "in the same DFT with Ti₃AlC₂ ending in Al, Ti at 2.3 Å, which ranks 1.46 J/m² behind: electron barrier 0.80 eV, hole barrier 2.21 eV, dipole −0.98 eV and work of separation 3.33 J/m², with a bare work function of 4.41 eV for Ti₃AlC₂ and Al–N nearest across (its joined cell's furthest atom, of N, moved 0.26 Å; less sure, for a field in a slab, states deep in a bare slab's gap and a rearranged bare slab)"], "bonding": "shortest distance across 1.97 Å (Ti–N, the film's atom first); contacts within 1.17 times their covalent radii and 0.7 Å of both atoms' shortest: Ti–N 8.6 per nm² at 1.97 Å, Ti–Ga 8.6 per nm² at 3.06–3.07 Å", "structure": {"cell_A": [[6.359, 0.0, 0.0], [-3.18, 5.507, 0.0], [0.0, 0.0, 53.76]], "symbols": "N N N Ga Ga Ga Ga N N N N Ga Ga Ga Ga N N N N Ga Ga Ga Ga N N N N Ga Ga Ga Ga N N N N Ga Ga Ga Ga N N N N Ga Ga Ga Ga N N N N Ga Ga Ga Ga N N N N Ga Ga Ga Ga N N N N Ga Ga Ga Ga N Al Ti C Ti C Ti Al Ti C Ti C Ti Al Ti C Ti C Ti Al Ti C Ti C Ti Al Ti C Ti C Ti Al Ti C Ti C Ti Al Ti C Ti C Ti Al Ti C Ti C Ti", "substrate_atoms": 72, "positions_from_the_learned_potential_A": [[4.75, 2.77, 6.95], [3.18, 5.47, 6.95], [1.62, 2.77, 6.94], [0.0, 3.42, 7.56], [1.38, 1.04, 7.56], [3.18, 3.67, 7.49], [4.99, 1.04, 7.56], [0.0, 3.69, 9.49], [1.61, 0.91, 9.49], [3.18, 3.67, 9.51], [4.75, 0.91, 9.49], [1.61, 4.58, 10.13], [3.18, 1.86, 10.13], [-1.61, 4.58, 10.13], [0.0, 1.84, 10.16], [1.59, 4.59, 12.08], [3.18, 1.84, 12.08], [-1.59, 4.59, 12.08], [-0.0, 1.84, 12.08], [0.0, 0.0, 12.73], [-1.59, 2.75, 12.73], [3.18, 0.0, 12.73], [1.59, 2.75, 12.73], [0.0, 0.0, 14.68], [-1.59, 2.75, 14.68], [3.18, 0.0, 14.68], [1.59, 2.75, 14.68], [1.59, 0.92, 15.32], [-0.0, 3.67, 15.32], [4.77, 0.92, 15.32], [3.18, 3.67, 15.32], [1.59, 0.92, 17.27], [-0.0, 3.67, 17.27], [4.77, 0.92, 17.27], [3.18, 3.67, 17.27], [3.18, 1.84, 17.92], [1.59, 4.59, 17.92], [-0.0, 1.84, 17.92], [-1.59, 4.59, 17.92], [3.18, 1.84, 19.87], [1.59, 4.59, 19.87], [-0.0, 1.84, 19.87], [-1.59, 4.59, 19.87], [-1.59, 2.75, 20.52], [-0.0, 0.0, 20.52], [1.59, 2.75, 20.52], [3.18, 0.0, 20.52], [-1.59, 2.75, 22.46], [-0.0, 0.0, 22.46], [1.59, 2.75, 22.46], [3.18, 0.0, 22.46], [-0.0, 3.67, 23.11], [1.59, 0.92, 23.11], [3.18, 3.67, 23.11], [4.77, 0.92, 23.11], [-0.01, 3.67, 25.07], [1.59, 0.91, 25.07], [3.18, 3.67, 25.07], [4.77, 0.92, 25.03], [1.59, 4.61, 25.68], [3.2, 1.82, 25.68], [-1.59, 4.59, 25.75], [-0.02, 1.82, 25.68], [1.58, 4.62, 27.62], [3.2, 1.81, 27.62], [-1.6, 4.59, 27.72], [-0.04, 1.81, 27.62], [6.34, 0.01, 28.43], [4.76, 2.74, 28.43], [3.18, 0.0, 28.43], [1.58, 2.75, 28.04], [1.58, 2.74, 29.9], [4.77, 2.74, 46.82], [-0.01, 1.83, 44.61], [4.76, 0.91, 43.57], [4.76, 2.74, 42.31], [-0.01, 1.83, 41.04], [4.76, 0.91, 40.01], [4.76, 2.74, 37.75], [4.76, 0.91, 35.49], [-0.01, 1.83, 34.47], [4.76, 2.73, 33.18], [4.76, 0.91, 31.92], [0.08, 1.88, 30.84], [1.59, 2.74, 46.82], [3.17, 1.83, 44.61], [1.58, 0.91, 43.57], [1.58, 2.74, 42.31], [3.17, 1.83, 41.04], [1.58, 0.91, 40.01], [1.58, 2.74, 37.75], [1.58, 0.91, 35.49], [3.17, 1.83, 34.47], [1.58, 2.74, 33.24], [1.58, 0.88, 31.96], [3.09, 1.88, 30.84], [3.18, 5.5, 46.82], [-1.6, 4.58, 44.61], [3.17, 3.66, 43.57], [3.17, 5.5, 42.31], [-1.6, 4.58, 41.04], [3.17, 3.66, 40.01], [3.17, 5.5, 37.75], [3.17, 3.66, 35.49], [-1.6, 4.58, 34.47], [6.34, 0.0, 33.18], [3.2, 3.68, 31.96], [-1.6, 4.58, 30.86], [-0.0, 5.5, 46.82], [1.58, 4.58, 44.61], [-0.01, 3.66, 43.57], [-0.01, 5.5, 42.31], [1.58, 4.58, 41.04], [-0.01, 3.66, 40.01], [-0.01, 5.5, 37.75], [-0.01, 3.66, 35.49], [1.58, 4.58, 34.47], [3.19, 0.0, 33.18], [-0.04, 3.68, 31.96], [1.58, 4.48, 30.84]], "relaxed_positions_A": [[4.75, 2.77, 6.95], [3.18, 5.47, 6.95], [1.62, 2.77, 6.94], [0.0, 3.42, 7.56], [1.38, 1.04, 7.56], [3.18, 3.67, 7.49], [4.99, 1.04, 7.56], [0.0, 3.69, 9.49], [1.61, 0.91, 9.49], [3.18, 3.67, 9.51], [4.75, 0.91, 9.49], [1.61, 4.58, 10.13], [3.18, 1.86, 10.13], [-1.61, 4.58, 10.13], [0.0, 1.84, 10.16], [1.59, 4.59, 12.08], [3.18, 1.84, 12.08], [-1.59, 4.59, 12.08], [0.0, 1.84, 12.08], [0.0, 0.0, 12.73], [-1.59, 2.75, 12.73], [3.18, 0.0, 12.73], [1.59, 2.75, 12.73], [0.0, 0.0, 14.68], [-1.59, 2.75, 14.68], [3.18, 0.0, 14.68], [1.59, 2.75, 14.68], [1.59, 0.92, 15.32], [0.0, 3.67, 15.32], [4.77, 0.92, 15.32], [3.18, 3.67, 15.32], [1.59, 0.92, 17.27], [0.0, 3.67, 17.27], [4.77, 0.92, 17.27], [3.18, 3.67, 17.27], [3.18, 1.84, 17.92], [1.59, 4.59, 17.92], [0.0, 1.84, 17.92], [-1.59, 4.59, 17.92], [3.18, 1.84, 19.87], [1.59, 4.59, 19.87], [0.0, 1.84, 19.87], [-1.59, 4.59, 19.87], [-1.59, 2.75, 20.52], [0.0, 0.0, 20.52], [1.59, 2.75, 20.52], [3.18, 0.0, 20.52], [-1.59, 2.75, 22.46], [0.0, 0.0, 22.46], [1.59, 2.75, 22.46], [3.18, 0.0, 22.46], [0.0, 3.67, 23.11], [1.59, 0.92, 23.11], [3.18, 3.67, 23.11], [4.77, 0.92, 23.11], [-0.0, 3.67, 25.07], [1.59, 0.91, 25.07], [3.18, 3.67, 25.07], [4.77, 0.92, 25.03], [1.59, 4.61, 25.69], [3.2, 1.82, 25.69], [-1.59, 4.59, 25.75], [-0.02, 1.82, 25.69], [1.59, 4.63, 27.63], [3.21, 1.81, 27.63], [-1.59, 4.59, 27.71], [-0.04, 1.81, 27.63], [6.35, 0.0, 28.43], [4.77, 2.74, 28.43], [3.18, 0.0, 28.43], [1.59, 2.75, 28.05], [1.58, 2.75, 29.92], [4.77, 2.75, 46.87], [-0.01, 1.83, 44.66], [4.76, 0.91, 43.62], [4.76, 2.75, 42.35], [-0.0, 1.83, 41.09], [4.76, 0.91, 40.05], [4.76, 2.75, 37.8], [4.76, 0.91, 35.54], [-0.01, 1.83, 34.5], [4.76, 2.73, 33.2], [4.76, 0.91, 31.94], [0.08, 1.88, 30.86], [1.59, 2.75, 46.87], [3.17, 1.83, 44.66], [1.58, 0.91, 43.62], [1.58, 2.75, 42.35], [3.18, 1.83, 41.09], [1.58, 0.91, 40.05], [1.58, 2.75, 37.8], [1.59, 0.91, 35.54], [3.17, 1.83, 34.5], [1.59, 2.75, 33.26], [1.59, 0.89, 31.97], [3.09, 1.88, 30.86], [3.18, 5.5, 46.87], [-1.6, 4.58, 44.66], [3.17, 3.67, 43.62], [3.17, 5.5, 42.35], [-1.59, 4.59, 41.09], [3.17, 3.67, 40.05], [3.17, 5.5, 37.8], [3.17, 3.67, 35.54], [-1.59, 4.58, 34.51], [6.34, 0.0, 33.2], [3.2, 3.68, 31.97], [-1.6, 4.59, 30.88], [0.0, 5.5, 46.87], [1.58, 4.58, 44.66], [-0.01, 3.67, 43.62], [-0.01, 5.5, 42.35], [1.59, 4.59, 41.09], [-0.0, 3.67, 40.05], [-0.01, 5.5, 37.8], [-0.0, 3.67, 35.54], [1.58, 4.58, 34.5], [3.19, 0.01, 33.2], [-0.03, 3.68, 31.97], [1.59, 4.48, 30.86]], "largest_force_eV_per_A": 0.01}, "notes_on_the_results": {"warnings": ["The slab of GaN carries a field, by which its levels are put 0.19 eV lower at the interface than in its middle. The values are less sure for that.", "Alone, the slab of GaN has states deep in its gap, as a face that isn't fully reconstructed does. Its bare levels, the dipole and the work may therefore be far from a real surface's, and so may the line-up where the crystals hardly bond.", "Alone, the slab of GaN has rearranged, moving an atom of N by 2.0 Å. Its bare levels are that slab's, and the work is measured against it."]}, "run_times": ["structure search with the learned potential PET-MAD and D3 (120 atoms): 301 s on 16 vCPUs (AMD EPYC).", "r²SCAN+rVV10 potentials and edges of a bulk crystal in our DFT code (2 atoms): 6 s on 16 vCPUs (AMD EPYC).", "HSE06 band edges of a bulk crystal in our DFT code (2 atoms): 4 s on 16 vCPUs (AMD EPYC).", "r²SCAN+rVV10 relaxation of a slab in our DFT code, 7 runs (48 to 120 atoms): 63 to 1,334 s each on 16 vCPUs (AMD EPYC, Intel Xeon).", "r²SCAN+rVV10 single point of a slab in our DFT code, 7 runs (48 to 120 atoms): 37 to 319 s each on 16 vCPUs (AMD EPYC, Intel Xeon)."]}